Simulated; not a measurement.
{"series": "Paramagnetic pairs with Zn on a site of Ga in wurtzite GaN, at the charge 0", "what_changes": "its partner (a small v is a vacancy)", "about": "These values are gathered from the members' own records, and the series may have further members that aren't given here. A pair of members is compared in the methods that have both. The methods disagree on it if two put it in opposite orders, each by more than any stated margin, and it's otherwise too close to tell if one is within that margin. Signs are counted likewise. A percentage is null where the mean size is within the margin. Agreement between methods doesn't show that they're right.", "quantities": [{"quantity": "the principal hyperfine coupling of ⁶⁹Ga, for the shell and along the axis where it's largest in HSE06, in MHz", "methods_and_checks": ["These are calculated by DFT in VASP, in HSE06, a dielectric-dependent PBE0, r²SCAN and PBEsol, all at HSE06's static structure, with no spin–orbit coupling. Even in the hybrids, a small isotropic part can be off by tens of per cent or more for that reason, as each record's tests on radicals show. Each cell has one k-point. For the same spin density a coupling goes as 1/S. Against measured couplings, HSE06's median error in size was 7% for nuclei other than transition-metal guests' own, which passed our check, and 39% for those, which missed it: d³ and d⁵ ions were too small, and the d⁷ and d⁸ ions of Co, Ni and Cu too large."], "members": [{"member": "Al_Ga, S = 1/2", "HSE06": -91.6, "DD-PBE0": -84.0, "r²SCAN": -76.1, "PBEsol": -48.2}, {"member": "As_N, S = 1/2", "HSE06": -46.0, "DD-PBE0": -43.7, "r²SCAN": -44.0, "PBEsol": -31.5}, {"member": "B_Ga, S = 1/2", "HSE06": -107.0, "DD-PBE0": -103.0, "r²SCAN": -110.0, "PBEsol": -85.7}, {"member": "Cd_Ga, S = 1", "HSE06": -47.0, "DD-PBE0": -43.2, "r²SCAN": -39.0, "PBEsol": -23.7}, {"member": "F_N, S = 1/2", "note": "never the lowest charge", "HSE06": 2350.0, "DD-PBE0": 2280.0, "r²SCAN": 2404.0, "PBEsol": 1959.0}, {"member": "Fe_Ga, S = 2", "HSE06": 27.4, "DD-PBE0": 26.7, "r²SCAN": 28.2, "PBEsol": 28.5}, {"member": "In_Ga, S = 1/2", "HSE06": -86.0, "DD-PBE0": -75.7, "r²SCAN": -65.8, "PBEsol": -40.5}, {"member": "Mg_Ga, S = 1", "note": "its spin is spread widely", "HSE06": -54.0, "DD-PBE0": -50.5, "r²SCAN": -50.1, "PBEsol": -35.5}, {"member": "Mn_Ga, S = 3/2", "HSE06": 34.6, "DD-PBE0": 34.9, "r²SCAN": 40.7, "PBEsol": 41.5}, {"member": "Sc_Ga, S = 1/2", "HSE06": -90.1, "DD-PBE0": -82.4, "r²SCAN": -75.6, "PBEsol": -47.4}, {"member": "Zn_Ga, S = 1", "note": "its spin is spread widely", "HSE06": -67.1, "DD-PBE0": -62.1, "r²SCAN": -59.7, "PBEsol": -39.6}], "agreement": {"margin": 1.0, "all methods": {"on_each_member's_sign": {"agree": 11, "disagree": 0}, "on_each_pair's_order": {"agree": 52, "disagree": 0, "too_close_to_tell": 3}}, "DD-PBE0 against HSE06": {"on_each_member's_sign": {"agree": 11, "disagree": 0}, "on_each_pair's_order": {"agree": 54, "disagree": 0, "too_close_to_tell": 1}, "mean_difference": -2.38, "mean_absolute_difference_as_percent_of_the_mean_size": 3.8, "mean_absolute_difference_in_changes_between_members_as_percent_of_their_mean_size": 3.5}, "r²SCAN against HSE06": {"on_each_member's_sign": {"agree": 11, "disagree": 0}, "on_each_pair's_order": {"agree": 53, "disagree": 0, "too_close_to_tell": 2}, "mean_difference": 11.8, "mean_absolute_difference_as_percent_of_the_mean_size": 4.5, "mean_absolute_difference_in_changes_between_members_as_percent_of_their_mean_size": 3.2}, "PBEsol against HSE06": {"on_each_member's_sign": {"agree": 11, "disagree": 0}, "on_each_pair's_order": {"agree": 52, "disagree": 0, "too_close_to_tell": 3}, "mean_difference": -13.3, "mean_absolute_difference_as_percent_of_the_mean_size": 21.2, "mean_absolute_difference_in_changes_between_members_as_percent_of_their_mean_size": 18.8}}}, {"quantity": "the principal hyperfine coupling of ¹⁴N, for the shell and along the axis where it's largest in HSE06, in MHz", "methods_and_checks": ["These are calculated by DFT in VASP, in HSE06, a dielectric-dependent PBE0, r²SCAN and PBEsol, all at HSE06's static structure, with no spin–orbit coupling. Even in the hybrids, a small isotropic part can be off by tens of per cent or more for that reason, as each record's tests on radicals show. Each cell has one k-point. For the same spin density a coupling goes as 1/S. Against measured couplings, HSE06's median error in size was 7% for nuclei other than transition-metal guests' own, which passed our check, and 39% for those, which missed it: d³ and d⁵ ions were too small, and the d⁷ and d⁸ ions of Co, Ni and Cu too large."], "members": [{"member": "Al_Ga, S = 1/2", "HSE06": 78.9, "DD-PBE0": 68.9, "r²SCAN": 64.9, "PBEsol": 36.1}, {"member": "As_N, S = 1/2", "HSE06": 15.4, "DD-PBE0": 14.9, "r²SCAN": 17.1, "PBEsol": 13.1}, {"member": "B_Ga, S = 1/2", "HSE06": 107.0, "DD-PBE0": 103.0, "r²SCAN": 127.0, "PBEsol": 73.4}, {"member": "Cd_Ga, S = 1", "HSE06": 35.6, "DD-PBE0": 31.9, "PBEsol": 18.7}, {"member": "F_N, S = 1/2", "note": "never the lowest charge", "HSE06": 42.2, "DD-PBE0": 41.7, "r²SCAN": 44.4, "PBEsol": 38.0}, {"member": "Fe_Ga, S = 2", "HSE06": 9.99, "DD-PBE0": 9.95, "r²SCAN": 11.6, "PBEsol": 9.18}, {"member": "In_Ga, S = 1/2", "HSE06": 64.4, "DD-PBE0": 54.3, "r²SCAN": 48.7, "PBEsol": 28.7}, {"member": "Mg_Ga, S = 1", "note": "its spin is spread widely. In PBEsol this coupling differs between the one k-point and a mesh by 11% of the larger.", "HSE06": 39.1, "DD-PBE0": 35.1, "r²SCAN": 37.2, "PBEsol": 19.7}, {"member": "Mn_Ga, S = 3/2", "HSE06": -9.01, "DD-PBE0": -7.5, "r²SCAN": -6.17, "PBEsol": -4.8}, {"member": "Sc_Ga, S = 1/2", "HSE06": 77.7, "DD-PBE0": 68.5, "r²SCAN": 65.8, "PBEsol": 36.6}, {"member": "Zn_Ga, S = 1", "note": "its spin is spread widely. In PBEsol this coupling differs between the one k-point and a mesh by 11% of the larger.", "HSE06": 34.4, "DD-PBE0": 29.9, "PBEsol": 16.8}]}]}